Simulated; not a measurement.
{"property": "segregation of a dopant, solute or vacancy to a planar fault", "host": "Cu", "host_structure": "fcc", "fault": "top of the slip by 1/2[1 -1 0] on (1 1 0)", "guest": "Ir on a site of Cu", "series": ["Guests on sites of Cu at the top of the slip by 1/2[1 -1 0] on (1 1 0) in fcc Cu"], "definition": "A segregation energy is that of the cell with the guest at a site, less that with it at the reference, 10.8 Å from the fault's middle. A negative one means that the fault binds the guest. The crystal has slipped by 0.50 of the vector, where its energy is highest, so a negative one lowers the barrier to slip.", "method": "r²SCAN, with plane waves and PAW, in a fixed periodic cell of 136 sites, in which the faults lie 22 Å apart and the guest 8.8 Å from its images. The learned potential PET-MAD, which knows no charge, relaxed 15 starts, with the guest or its neighbours pushed off each site. r²SCAN relaxed every atom, from each ideal site, keeping each start's symmetry, with each atomic plane's centre held sideways. The plane waves faded out smoothly about a cutoff of 570 eV, with Gaussian smearing of 0.2 eV, and energies are taken to zero width. It was relaxed on 4×4×1 k-points, and its energy is on 7×7×2. The DFT code's search for lower electronic states ran on each final structure, on the coarser mesh, and included magnetic ones. PBEsol and RPBE repeated the main sites as single points on r²SCAN's structures, at 360 and 360 eV. The structures were scaled by 0.997 for PBEsol and 1.027 for RPBE, which brings the pure host to that functional's own volume. There is no spin–orbit coupling, and no vibration or temperature. Neighbours are listed out to 3.08 Å, or to 1.22 times the nearest one's distance if that is more.", "known_errors": "These segregation energies haven't been checked against measurements. Wider or longer cells, or denser k-meshes, moved the energies of ten substitutional solutes in nonmagnetic elemental metals by 0.005 eV (5%) on average, and at most by 0.02. Larger cells weren't tried in compounds. A search with three times the starts and no symmetry changed one of 13 cases drawn at random, none of them an interstitial, by over 0.01 eV. That was Ni in TiN, by 0.06, which can leave its site in several directions. A metal's expansion is an estimate, corrected by the finer mesh's stress and a guessed stiffness, and can differ by 0.05 Å from its relaxed structure's.", "segregation_energy_on_the_site_nearest_the_fault's_middle_eV": {"r2SCAN": 0.271, "PBEsol": 0.283, "RPBE": 0.269}, "agreement": "The methods agree on the sign. They span 0.014, or 5% of their mean size.", "lowest_site_near_the_fault": {"height_ang": -3.21, "segregation_energy_eV": {"r2SCAN": 0.006, "PBEsol": 0.004, "RPBE": 0.007}}, "sites": [{"height_ang": -0.75, "segregation_energy_eV": {"r2SCAN": 0.271, "PBEsol": 0.283, "RPBE": 0.269}, "r2SCAN": {"without_the_guest": {"neighbours_ang": "2 Cu at 2.328, 1 Cu at 2.465, 4 Cu at 2.476, 2 Cu at 2.528, 2 Cu at 2.932", "bader_charge_e": -0.02}, "neighbours_ang": "2 Cu at 2.407, 4 Cu at 2.549, 3 Cu at 2.584, 2 Cu at 2.811", "move_off_the_site_ang": 0.12, "bader_charge_e": -0.63, "segregation_on_the_coarser_mesh_eV": 0.283}}, {"height_ang": -1.9, "segregation_energy_eV": {"r2SCAN": 0.039, "PBEsol": 0.036, "RPBE": 0.043}, "r2SCAN": {"without_the_guest": {"neighbours_ang": "4 Cu at 2.476, 2 Cu at 2.528, 4 Cu at 2.551, 1 Cu at 2.557, 2 Cu at 2.932", "bader_charge_e": 0.01}, "neighbours_ang": "4 Cu at 2.529, 2 Cu at 2.555, 4 Cu at 2.589, 1 Cu at 2.601, 2 Cu at 2.869", "move_off_the_site_ang": 0.04, "bader_charge_e": -0.66, "segregation_on_the_coarser_mesh_eV": 0.036}}, {"height_ang": -3.21, "segregation_energy_eV": {"r2SCAN": 0.006, "PBEsol": 0.004, "RPBE": 0.007}, "r2SCAN": {"without_the_guest": {"neighbours_ang": "1 Cu at 2.465, 1 Cu at 2.514, 4 Cu at 2.520, 2 Cu at 2.528, 4 Cu at 2.551", "bader_charge_e": 0.0}, "neighbours_ang": "1 Cu at 2.530, 4 Cu at 2.555, 2 Cu at 2.560, 1 Cu at 2.565, 4 Cu at 2.573", "move_off_the_site_ang": 0.01, "bader_charge_e": -0.67, "segregation_on_the_coarser_mesh_eV": -0.003}}, {"height_ang": -9.52, "segregation_energy_eV": {"r2SCAN": 0.019}, "r2SCAN": {"without_the_guest": {"neighbours_ang": "12 Cu at 2.529", "bader_charge_e": 0.0}, "neighbours_ang": "10 Cu at 2.560, 2 Cu at 2.567", "move_off_the_site_ang": 0.0, "bader_charge_e": -0.68, "segregation_on_the_coarser_mesh_eV": 0.005}}, {"height_ang": 10.78, "role": "the reference", "stands_at_eV": 0.0, "r2SCAN": {"without_the_guest": {"neighbours_ang": "12 Cu at 2.529", "bader_charge_e": 0.0}, "neighbours_ang": "10 Cu at 2.560, 2 Cu at 2.567", "move_off_the_site_ang": 0.0, "bader_charge_e": -0.68}}], "relaxation_volume_at_the_reference_from_the_cell's_pressure_r2SCAN_ang3": 3.7, "clean_fault_r2SCAN": {"energy_mJ_per_m2": 772, "expansion_along_the_normal_ang": 0.07, "volume_for_each_site_ang3": 11.47}, "perfect_crystal_r2SCAN": {"space_group": "Fm-3m (225)", "unstrained_cell_to_which_the_indices_refer": {"a_ang": 3.576, "b_ang": 3.576, "c_ang": 3.576, "alpha": 90.0, "beta": 90.0, "gamma": 90.0}, "bulk_modulus_at_fixed_shape_and_sites_GPa": 162}, "structures_r2SCAN": {"about": "The atoms are those nearest the guest, in Å from it, with z along the fault's normal.", "cell_ang": [[5.057, -7.151, 0.0], [5.057, 7.151, 0.0], [0.0, -1.788, 21.56]], "at_a_height_of_-0.75_ang": ["Ir 0.000 0.000 0.000", "Cu 0.000 -1.908 1.467", "Cu 0.000 1.909 1.468", "Cu -1.275 -1.789 -1.291", "Cu 1.275 -1.789 -1.291", "Cu 1.275 1.794 -1.288", "Cu -1.275 1.794 -1.288", "Cu 2.580 0.003 -0.127", "Cu -2.580 0.003 -0.127", "Cu 0.000 0.003 -2.585", "Cu 1.241 0.002 2.523", "Cu -1.241 0.002 2.523", "Cu -2.504 -1.787 1.377", "Cu 2.504 -1.787 1.377", "Cu 2.504 1.792 1.375", "Cu -2.504 1.792 1.375", "Cu 0.000 -3.575 -0.144", "Cu 0.000 3.580 -0.139", "Cu 2.539 0.002 -2.596", "Cu -2.539 0.002 -2.596", "Cu 0.000 -1.800 3.876", "Cu 0.000 1.804 3.877", "Cu 2.529 3.579 -0.120", "Cu -2.529 3.579 -0.120", "Cu 3.797 1.798 -1.290", "Cu -3.797 1.798 -1.290", "Cu 0.000 -3.569 -2.601", "Cu -1.266 -1.784 -3.839", "Cu 1.266 -1.784 -3.839", "Cu 0.000 3.574 -2.598"], "at_the_reference": ["Ir 0.000 0.000 0.000", "Cu 1.279 -1.808 1.285", "Cu 1.279 -1.808 -1.284", "Cu 1.279 1.808 1.284", "Cu 1.279 1.808 -1.285", "Cu -1.279 -1.808 1.285", "Cu -1.279 -1.808 -1.284", "Cu -1.279 1.808 1.284", "Cu -1.279 1.808 -1.285", "Cu 2.561 0.000 0.000", "Cu -2.561 0.000 0.000", "Cu 0.000 0.001 -2.567", "Cu 0.000 -0.001 2.567", "Cu 0.000 3.577 0.001", "Cu 0.000 -3.577 -0.001", "Cu 2.536 0.000 -2.538", "Cu 2.536 0.000 2.538", "Cu -2.536 0.000 -2.538", "Cu -2.536 0.000 2.538", "Cu -2.528 -3.576 0.000", "Cu -2.528 3.576 0.000", "Cu 3.797 -1.793 1.270", "Cu 3.797 1.793 -1.270", "Cu -3.797 -1.793 1.270", "Cu -3.797 1.793 -1.270", "Cu 0.000 -3.580 2.540", "Cu 0.000 3.580 -2.540", "Cu 0.000 3.579 2.541", "Cu 0.000 -3.579 -2.541", "Cu 1.265 -1.789 3.809"]}, "run_times": ["r²SCAN relaxation of the perfect crystal, in the DFT code (1 atoms): 12 s on 8 vCPUs (AMD EPYC).", "r²SCAN single points of the perfect crystal, in the DFT code (17 atoms): 338 s on 8 vCPUs (AMD EPYC).", "r²SCAN relaxations and single points along a slip, in the DFT code (17 atoms): 1,095 s on 16 vCPUs (AMD EPYC).", "a search of a guest's sites and forms on the learned potential PET-MAD (136 atoms): 62 s on 16 vCPUs (AMD EPYC).", "r²SCAN runs of the wide cell without a guest, in the DFT code, 2 runs (136 atoms): 361 to 1,100 s each on 16 vCPUs (AMD EPYC 9755, Intel Xeon).", "r²SCAN relaxation and single point of a guest at one site, in the DFT code, 5 runs (136 atoms): 1,711 to 3,667 s each on 16 vCPUs (Intel Xeon, Intel Xeon 6975P-C).", "PBEsol search for the perfect crystal's volume, in the DFT code (1 atoms): 4 s on 8 vCPUs (AMD EPYC).", "PBEsol single points on r²SCAN's structures, in the DFT code, 4 runs (136 atoms): 546 to 726 s each on 16 vCPUs (AMD EPYC, Intel Xeon).", "RPBE search for the perfect crystal's volume, in the DFT code (1 atoms): 6 s on 8 vCPUs (AMD EPYC).", "RPBE single points on r²SCAN's structures, in the DFT code, 4 runs (136 atoms): 649 to 1,623 s each on 16 vCPUs (Intel Xeon, Intel Xeon 6975P-C)."]}